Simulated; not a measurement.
{"series": "Mg clusters on Pt(111)", "what_changes": "the number of atoms", "about": "These values are gathered from the members' own records, and the series may have further members that aren't given here. A pair of members is compared in the methods that have both. The methods disagree on it if two put it in opposite orders, each by more than any stated margin, and it's otherwise too close to tell if one is within that margin. Signs are counted likewise. A percentage is null where the mean size is within the margin. Agreement between methods doesn't show that they're right.", "quantities": [{"quantity": "binding of the last atom, against a lone adatom, in eV", "methods_and_checks": ["Slab DFT in our DFT code, on the lowest flat and heaped clusters that a search with learned potentials and DFT found. Each semilocal method relaxed those, and any hybrid's or VASP's values are single points. A positive binding is a gain. One that breaks or much stretches a bond of the slab counts as reacted, and is used only where no other was found, or where most clusters react. A cluster is heaped if an atom sits on top of others, or stands over 1.2 Å above one and clearly further from the slab, so an upright one counts. Any other is called flat, and can be tilted, puckered or even three-dimensional. Either may be a saddle. This method missed our own marks against measurements. In r²SCAN+rVV10, dimers' binding on metals had a median error of 47% (0.09 eV; always guessing the measured median gives 34%), too strong in 6 of 14, with the right sign in 10 of 11 changes over 0.1 eV. Lone atoms' binding, nearly all on metals, had a median error of 26% (0.53 eV; always guessing the measured median gives 15%), too strong in 21 of 26, with the right sign in 48 of 62 changes over 0.1 eV. Whether the flat cluster of six is the lower gave the observed wetting in 50 of 59 pairs, and wrongly said 'wets' in 9 and 'does not wet' in 0, while guessing that metals alone are wetted gets 50. No nitride, silica or passivated face was among these. The search can miss a form's lowest cluster, and the slab, its mesh or a sheet's cell can be too small. A search of twice the effort from another seed, on 25 random pairs whose surface mostly stays intact, ended over 0.1 eV lower for 8 of 129 structures and as much higher for 1 (by at most 1.2 eV, or 11% of that one's binding against free atoms). It found 6 forms that the first hadn't, and missed 3. With a denser mesh (and a metal one layer thicker) or a wider sheet, the binding per atom of 12 clusters of four against free atoms moved by at most 0.09 eV (2%). Heaped less flat moved by at most 0.11 eV (10% of its mean size), but for one case whose new search missed the lowest heap, by 2.0 eV."], "members": [{"member": "2 atoms", "note": "Its own record lists doubts.", "r²SCAN+rVV10": -0.28, "RPBE": -0.24, "PBEsol": -0.26}, {"member": "3 atoms", "note": "Its own record lists doubts.", "r²SCAN+rVV10": -0.26, "RPBE": -0.18, "PBEsol": -0.23}, {"member": "4 atoms", "note": "Its own record lists doubts.", "r²SCAN+rVV10": -0.42, "RPBE": -0.41, "PBEsol": -0.41}, {"member": "5 atoms", "note": "Its own record lists doubts.", "r²SCAN+rVV10": -0.41, "RPBE": -0.37, "PBEsol": -0.39}, {"member": "6 atoms", "note": "Its own record lists doubts.", "r²SCAN+rVV10": -0.46, "RPBE": -0.4, "PBEsol": -0.43}], "agreement": {"margin": 0.05, "all methods": {"on_each_member's_sign": {"agree": 5, "disagree": 0}, "on_each_pair's_order": {"agree": 6, "disagree": 0, "too_close_to_tell": 4}}, "RPBE against r²SCAN+rVV10": {"on_each_member's_sign": {"agree": 5, "disagree": 0}, "on_each_pair's_order": {"agree": 6, "disagree": 0, "too_close_to_tell": 4}, "mean_difference": 0.046, "mean_absolute_difference_as_percent_of_the_mean_size": 12.6, "mean_absolute_difference_in_changes_between_members_as_percent_of_their_mean_size": 29.6}, "PBEsol against r²SCAN+rVV10": {"on_each_member's_sign": {"agree": 5, "disagree": 0}, "on_each_pair's_order": {"agree": 6, "disagree": 0, "too_close_to_tell": 4}, "mean_difference": 0.022, "mean_absolute_difference_as_percent_of_the_mean_size": 6.0, "mean_absolute_difference_in_changes_between_members_as_percent_of_their_mean_size": 9.3}}}, {"quantity": "energy per atom over the bulk metal, in eV", "methods_and_checks": ["Slab DFT in our DFT code, on the lowest flat and heaped clusters that a search with learned potentials and DFT found. Each semilocal method relaxed those, and any hybrid's or VASP's values are single points. A positive binding is a gain. One that breaks or much stretches a bond of the slab counts as reacted, and is used only where no other was found, or where most clusters react. A cluster is heaped if an atom sits on top of others, or stands over 1.2 Å above one and clearly further from the slab, so an upright one counts. Any other is called flat, and can be tilted, puckered or even three-dimensional. Either may be a saddle. This method missed our own marks against measurements. In r²SCAN+rVV10, dimers' binding on metals had a median error of 47% (0.09 eV; always guessing the measured median gives 34%), too strong in 6 of 14, with the right sign in 10 of 11 changes over 0.1 eV. Lone atoms' binding, nearly all on metals, had a median error of 26% (0.53 eV; always guessing the measured median gives 15%), too strong in 21 of 26, with the right sign in 48 of 62 changes over 0.1 eV. Whether the flat cluster of six is the lower gave the observed wetting in 50 of 59 pairs, and wrongly said 'wets' in 9 and 'does not wet' in 0, while guessing that metals alone are wetted gets 50. No nitride, silica or passivated face was among these. The search can miss a form's lowest cluster, and the slab, its mesh or a sheet's cell can be too small. A search of twice the effort from another seed, on 25 random pairs whose surface mostly stays intact, ended over 0.1 eV lower for 8 of 129 structures and as much higher for 1 (by at most 1.2 eV, or 11% of that one's binding against free atoms). It found 6 forms that the first hadn't, and missed 3. With a denser mesh (and a metal one layer thicker) or a wider sheet, the binding per atom of 12 clusters of four against free atoms moved by at most 0.09 eV (2%). Heaped less flat moved by at most 0.11 eV (10% of its mean size), but for one case whose new search missed the lowest heap, by 2.0 eV."], "members": [{"member": "2 atoms", "note": "Its own record lists doubts.", "r²SCAN+rVV10": -1.55, "RPBE": -1.2, "PBEsol": -1.41}, {"member": "3 atoms", "note": "Its own record lists doubts.", "r²SCAN+rVV10": -1.51, "RPBE": -1.19, "PBEsol": -1.38}, {"member": "4 atoms", "note": "Its own record lists doubts.", "r²SCAN+rVV10": -1.45, "RPBE": -1.12, "PBEsol": -1.32}, {"member": "5 atoms", "note": "Its own record lists doubts.", "r²SCAN+rVV10": -1.42, "RPBE": -1.09, "PBEsol": -1.28}, {"member": "6 atoms", "note": "Its own record lists doubts.", "r²SCAN+rVV10": -1.38, "RPBE": -1.06, "PBEsol": -1.26}], "agreement": {"margin": 0.04, "all methods": {"on_each_member's_sign": {"agree": 5, "disagree": 0}, "on_each_pair's_order": {"agree": 7, "disagree": 0, "too_close_to_tell": 3}}, "RPBE against r²SCAN+rVV10": {"on_each_member's_sign": {"agree": 5, "disagree": 0}, "on_each_pair's_order": {"agree": 7, "disagree": 0, "too_close_to_tell": 3}, "mean_difference": 0.33, "mean_absolute_difference_as_percent_of_the_mean_size": 22.6, "mean_absolute_difference_in_changes_between_members_as_percent_of_their_mean_size": 16.3}, "PBEsol against r²SCAN+rVV10": {"on_each_member's_sign": {"agree": 5, "disagree": 0}, "on_each_pair's_order": {"agree": 7, "disagree": 0, "too_close_to_tell": 3}, "mean_difference": 0.132, "mean_absolute_difference_as_percent_of_the_mean_size": 9.0, "mean_absolute_difference_in_changes_between_members_as_percent_of_their_mean_size": 11.6}}}, {"quantity": "heaped less flat, for the whole cluster (positive if flat is lower), in eV", "methods_and_checks": ["Slab DFT in our DFT code, on the lowest flat and heaped clusters that a search with learned potentials and DFT found. Each semilocal method relaxed those, and any hybrid's or VASP's values are single points. A positive binding is a gain. One that breaks or much stretches a bond of the slab counts as reacted, and is used only where no other was found, or where most clusters react. A cluster is heaped if an atom sits on top of others, or stands over 1.2 Å above one and clearly further from the slab, so an upright one counts. Any other is called flat, and can be tilted, puckered or even three-dimensional. Either may be a saddle. This method missed our own marks against measurements. In r²SCAN+rVV10, dimers' binding on metals had a median error of 47% (0.09 eV; always guessing the measured median gives 34%), too strong in 6 of 14, with the right sign in 10 of 11 changes over 0.1 eV. Lone atoms' binding, nearly all on metals, had a median error of 26% (0.53 eV; always guessing the measured median gives 15%), too strong in 21 of 26, with the right sign in 48 of 62 changes over 0.1 eV. Whether the flat cluster of six is the lower gave the observed wetting in 50 of 59 pairs, and wrongly said 'wets' in 9 and 'does not wet' in 0, while guessing that metals alone are wetted gets 50. No nitride, silica or passivated face was among these. The search can miss a form's lowest cluster, and the slab, its mesh or a sheet's cell can be too small. A search of twice the effort from another seed, on 25 random pairs whose surface mostly stays intact, ended over 0.1 eV lower for 8 of 129 structures and as much higher for 1 (by at most 1.2 eV, or 11% of that one's binding against free atoms). It found 6 forms that the first hadn't, and missed 3. With a denser mesh (and a metal one layer thicker) or a wider sheet, the binding per atom of 12 clusters of four against free atoms moved by at most 0.09 eV (2%). Heaped less flat moved by at most 0.11 eV (10% of its mean size), but for one case whose new search missed the lowest heap, by 2.0 eV."], "members": [{"member": "4 atoms", "note": "Its own record lists doubts.", "r²SCAN+rVV10": 2.41, "RPBE": 1.87, "PBEsol": 2.26}, {"member": "5 atoms", "note": "Its own record lists doubts.", "r²SCAN+rVV10": 1.72, "RPBE": 1.2, "PBEsol": 1.55}, {"member": "6 atoms", "note": "Its own record lists doubts.", "r²SCAN+rVV10": 1.69, "RPBE": 1.18, "PBEsol": 1.52}], "agreement": {"margin": 0.05, "all methods": {"on_each_member's_sign": {"agree": 3, "disagree": 0}, "on_each_pair's_order": {"agree": 2, "disagree": 0, "too_close_to_tell": 1}}, "RPBE against r²SCAN+rVV10": {"on_each_member's_sign": {"agree": 3, "disagree": 0}, "on_each_pair's_order": {"agree": 2, "disagree": 0, "too_close_to_tell": 1}, "mean_difference": -0.523, "mean_absolute_difference_as_percent_of_the_mean_size": 27.0, "mean_absolute_difference_in_changes_between_members_as_percent_of_their_mean_size": 4.2}, "PBEsol against r²SCAN+rVV10": {"on_each_member's_sign": {"agree": 3, "disagree": 0}, "on_each_pair's_order": {"agree": 2, "disagree": 0, "too_close_to_tell": 1}, "mean_difference": -0.163, "mean_absolute_difference_as_percent_of_the_mean_size": 8.4, "mean_absolute_difference_in_changes_between_members_as_percent_of_their_mean_size": 2.8}}}]}